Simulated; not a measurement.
{"property": "local vibrational modes of a defect", "host": "crystalline InGaZnO₄, with Ga and Zn ordered in rows", "formula": "InGaZnO4", "defect": "an interstitial F paired with an interstitial H", "symbol": "F_i–H_i", "charge": "0", "space_group_of_the_host": "P2/m", "series": ["Local modes of an interstitial H paired with another defect, in crystalline InGaZnO₄, with Ga and Zn ordered in rows", "Local modes of F_i–H_i in crystalline InGaZnO₄, with Ga and Zn ordered in rows, by charge", "Local modes of F_i–H_i(0) across hosts"], "method": "Every value is calculated by DFT, and not measured, in the plane-wave PAW program VASP 6.6.1, and is in the meta-GGA r²SCAN unless it's under another method's name. The cell has 168 sites, on the lattice of r²SCAN in our DFT code, with one mean-value k-point, a cutoff of 500 eV and the PAW files F_GW_new, Ga_d_GW, H_GW, In_d, O_GW_new and Zn_GW. Each run began with a rough one in PBEsol. The form and spin that it starts from were the lowest at this charge in HSE06, in a search of many sites, shapes and spins in our DFT code, on an earlier build, in which this charge is stable for some Fermi levels. That leaves out states whose carrier spreads into the host's bands. Such a search misses a lower form in about 4% of cases. r²SCAN relaxed that start, and moved each light atom (H#1 and F#2) by ±0.02 Å along three axes. The other force constants began as the perfect supercell's in r²SCAN, with guessed springs for new bonds. Those that a local mode needs were then calculated, by further moves along it, until at least 95% of it lay along calculated moves. That analysis is by our own code. To compare methods, r²SCAN, the screened hybrid HSE06 and the GGAs PBEsol and RPBE were each set to relax the defect in a cell of 84 sites with one k-point, and to move it there along the highest of those modes, up to three (only the highest of a degenerate set), allowing for a small change in their shape. All keep that one lattice. Each method's own would change its values. A stretch's anharmonic levels solve Schrödinger's equation on r²SCAN's curve along that mode alone. That leaves out its coupling to bends, rotation and the neighbours' own motion, which matters most for H between two atoms or in a strong hydrogen bond. There is no dispersion term, spin–orbit coupling, temperature or zero-point expansion of the lattice.", "lab_check": "For modes of H, r²SCAN passed a check against 43 measured lines, mostly stretches, in Si, Ge, III–V and II–VI compounds and oxides. Taking the anharmonic fundamental where one is given, it was 3.3% off on average and 12% at worst, and its changes between defects in one host were 15% off, with the right sign in all 61 that were over 3%. Ten of those stretches have only a harmonic value, which was 5% too high on average. With the same anharmonic shifts, HSE06 was about 4% off (mostly too high), PBEsol 6% (mostly too low) and RPBE 3%. For modes of heavier atoms, r²SCAN passed a check against 45 measured lines in semiconductors, with none in an oxide. It found no mode for one. Its harmonic values of the rest were 2.0% off on average and 9% at worst, and its changes between defects in one host were 8% off, with the right sign in 269 of the 270 that were over 3%. HSE06 was about 2% off, and PBEsol and RPBE 3 to 4% too low. Over both H and heavier atoms, 45 isotope shifts were 4.6% off. Most of the measured lines were read in abstracts, reviews and tables, and no mode in a gap of the host's bands was among them.", "known_error": "Most defects' modes in such crystals differ by under 3% between this cell and a smaller one. But among those for which the smaller was given up, as here, they differed by up to 15%, and no cell larger than this one was tried. Harder PAW files at 950 eV changed 115 defects' modes by 0.5% on average and 7% at most. Moving every atom changed three defects' by at most 0.2%. A mode near a band's edge can count as local in one cell and not in another, and one can be missed if it's weakly localised, above all in a gap, or if it lies mostly on a displaced neighbour. Under 1,000 cm⁻¹ HSE06's values, which come from its forces, are now and then rough. ", "definitions": "A local mode here lies outside the perfect crystal's phonon bands (over 1% above their top, or in a gap and 2.5% clear of them), and has at least 30% of its kinetic energy on the light atoms and their neighbours. The defect's other atoms may have modes of their own, which are given apart, and only where they were calculated and lie over 2% above the bands. The point group is that of the atoms within about 3 Å of the defect, to 0.05 Å. Modes that it makes degenerate are given as one, at their mean, since the cell's shape and its k-points can split them, and can lower the point group too. Wavenumbers are harmonic unless they're called anharmonic, and are for each element's commonest isotope. Whether a mode shows in infrared absorption or Raman scattering isn't calculated. A light atom's force constants and own wavenumbers are with every other atom held, along its three principal axes, and aren't lines of a spectrum. Its quartiles are those of the wavenumbers among which its kinetic energy along that axis is shared once all atoms move. Inside the host's bands these are rough, since they rest mostly on the perfect crystal's force constants, and are no sharp lines. A small v is a vacancy.", "notes": ["A smaller cell, of 84 sites, was tried first and given up. A light atom's bond came out 2.1% off the search's."], "structure_in_r²SCAN": {"shape": "One H lies between the sites, with 1 O at 0.97 Å. One F lies between the sites, with 1 Ga at 1.93 Å, 1 H at 1.98 Å, 2 Zn at 1.99 to 2.03 Å and 3 O at 2.24 to 2.31 Å. Those two atoms are 1.98 Å apart. Of the host's other atoms, these have drawn apart: O–Zn from 2.00 to 2.79 Å.", "point_group": "C1", "atoms_Å": {"H#1": "0.000 0.000 0.000", "F#2": "-0.181 1.848 0.687", "O#3": "-0.509 -0.364 0.738", "Ga#4": "-1.960 1.111 0.642", "Zn#5": "1.726 1.296 0.591", "Zn#6": "-0.265 3.878 0.597", "O#7": "-2.161 3.016 0.869", "O#8": "1.669 3.204 0.992", "Ga#9": "-0.297 -2.180 0.577"}, "largest_force_left_eV/Å": 0.008}, "electrons_in_r²SCAN": {"net_spin_μB": 0, "least_gap_within_one_spin_at_the_k_point_eV": 2.6, "energies_of_other_net_spins_above_it_unrelaxed_with_84_sites_and_one_k_point_eV": {"2 μB": 2.93}}, "top_of_the_host's_phonon_bands_in_r²SCAN": "697 cm⁻¹, from the force constants of a perfect cell of 168 sites. Those lack the long-range field of the longest longitudinal optical waves, which may lie higher, or in a gap. Without that field a gap among the optical bands can also close, and a mode in it then isn't listed.", "local_modes": [{"r²SCAN_wavenumber_cm⁻¹": 3629, "degeneracy": 1, "lies": "420% above the host's phonon bands", "motion": "It mainly stretches O#3–H#1.", "shares_of_its_kinetic_energy": {"H#1": 0.94, "O#3": 0.06}, "moves_for_a_longest_of_1": {"H#1": "0.52 0.39 -0.76", "O#3": "-0.03 -0.02 0.05"}, "changes_of_bonds_with_those_moves": {"H#1–O#3": 1.06}, "isotopes_in_r²SCAN": [{"change": "D in place of H at H#1", "wavenumber_cm⁻¹": 2642, "shift_cm⁻¹": -987.5, "ratio_of_H's_to_D's": 1.374}, {"change": "¹⁸O in place of ¹⁶O at O#3", "wavenumber_cm⁻¹": 3618, "shift_cm⁻¹": -11.8}], "anharmonic_in_r²SCAN": {"fundamental_cm⁻¹": 3428, "change_from_the_harmonic_%": -5.5, "first_overtone_cm⁻¹": 6638, "fundamental_with_D_cm⁻¹": 2537, "ratio_of_H's_to_D's": 1.351, "change_in_O#3–H#1_in_Å_and_energy_in_eV": ["-0.252 2.964", "-0.126 0.505", "0.000 0.000", "0.126 0.270", "0.252 0.813", "0.378 1.383", "0.504 1.867"]}, "by_method_with_84_sites_and_one_k_point_cm⁻¹": {"r²SCAN": 3618, "HSE06": 3706, "PBEsol": 3411, "RPBE": 3474}, "methods'_range_as_%_of_their_mean": 8.3}, {"r²SCAN_wavenumber_cm⁻¹": 1054, "degeneracy": 1, "lies": "51% above the host's phonon bands", "motion": "H#1 moves across its bond to O#3: a bend, or wag.", "shares_of_its_kinetic_energy": {"H#1": 0.93, "O#3": 0.06}, "moves_for_a_longest_of_1": {"H#1": "0.36 -0.91 -0.20", "O#3": "-0.02 0.05 0.02"}, "changes_of_bonds_with_those_moves": {"H#1–F#2": 0.95}, "isotopes_in_r²SCAN": [{"change": "D in place of H at H#1", "no_value": "It then mixes with other modes, or no longer counts as local."}, {"change": "¹⁸O in place of ¹⁶O at O#3", "wavenumber_cm⁻¹": 1051, "shift_cm⁻¹": -3.0}], "by_method_with_84_sites_and_one_k_point_cm⁻¹": {"r²SCAN": 1071, "HSE06": 1073, "PBEsol": 1035, "RPBE": 1060}, "methods'_range_as_%_of_their_mean": 3.5}, {"r²SCAN_wavenumber_cm⁻¹": 820, "degeneracy": 1, "lies": "18% above the host's phonon bands", "motion": "H#1 moves across its bond to O#3: a bend, or wag.", "shares_of_its_kinetic_energy": {"H#1": 0.88, "O#8": 0.04}, "moves_for_a_longest_of_1": {"H#1": "-0.78 -0.17 -0.60", "O#8": "-0.04 -0.03 0.00"}, "changes_of_bonds_with_those_moves": {"H#1–F#2": 0.31}, "isotopes_in_r²SCAN": [{"change": "D in place of H at H#1", "no_value": "It then mixes with other modes, or no longer counts as local."}, {"change": "¹⁸O in place of ¹⁶O at O#8", "wavenumber_cm⁻¹": 820, "shift_cm⁻¹": -0.8}], "by_method_with_84_sites_and_one_k_point_cm⁻¹": {"r²SCAN": 830, "HSE06": 845, "PBEsol": 818, "RPBE": 840}, "methods'_range_as_%_of_their_mean": 3.2}, {"r²SCAN_wavenumber_cm⁻¹": 806, "degeneracy": 1, "lies": "16% above the host's phonon bands", "motion": "It's mostly a motion of other atoms, with under a tenth of its kinetic energy on H#1 and F#2.", "shares_of_its_kinetic_energy": {"O#7": 0.77, "F#2": 0.08, "O#8": 0.04}, "moves_for_a_longest_of_1": {"H#1": "0.43 -0.07 0.26", "F#2": "0.30 -0.05 -0.01", "O#7": "-0.78 0.62 -0.06", "O#8": "-0.18 -0.13 0.01"}, "changes_of_bonds_with_those_moves": {"F#2–Ga#4": 0.27, "F#2–Zn#5": -0.32, "F#2–O#7": 1.26, "F#2–O#8": -0.42}, "isotopes_in_r²SCAN": [{"change": "¹⁸O in place of ¹⁶O at O#7", "wavenumber_cm⁻¹": 767, "shift_cm⁻¹": -38.9}]}, {"r²SCAN_wavenumber_cm⁻¹": 794, "degeneracy": 1, "lies": "14% above the host's phonon bands", "shares_of_its_kinetic_energy": {"O#8": 0.65, "F#2": 0.08, "O#7": 0.06, "O#3": 0.06, "H#1": 0.04}, "moves_for_a_longest_of_1": {"H#1": "-0.77 -0.04 -0.64", "F#2": "-0.17 -0.25 -0.02", "O#3": "-0.01 0.28 0.04", "O#7": "-0.24 0.16 -0.02", "O#8": "0.81 0.51 -0.07"}, "changes_of_bonds_with_those_moves": {"F#2–Ga#4": -0.28, "F#2–Zn#5": 0.11, "F#2–Zn#6": 0.25, "F#2–O#3": -0.55, "F#2–O#7": 0.27, "F#2–O#8": 1.22}, "isotopes_in_r²SCAN": [{"change": "D in place of H at H#1", "no_value": "It then mixes with other modes, or no longer counts as local."}, {"change": "¹⁸O in place of ¹⁶O at O#8", "no_value": "It then mixes with other modes, or no longer counts as local."}]}, {"r²SCAN_wavenumber_cm⁻¹": 756, "degeneracy": 1, "lies": "8% above the host's phonon bands", "shares_of_its_kinetic_energy": {"O#3": 0.66, "O#8": 0.09, "F#2": 0.07, "Ga#9": 0.06, "H#1": 0.04}, "moves_for_a_longest_of_1": {"H#1": "0.02 -0.99 -0.06", "F#2": "0.04 0.30 -0.01", "O#3": "0.07 -1.00 -0.02", "O#8": "0.30 0.20 -0.04", "Ga#9": "-0.02 0.15 0.00"}, "changes_of_bonds_with_those_moves": {"F#2–Ga#4": 0.15, "H#1–F#2": 1.22, "F#2–Zn#6": -0.32, "F#2–O#3": 1.28, "F#2–O#7": -0.11, "F#2–O#8": 0.15}, "isotopes_in_r²SCAN": [{"change": "D in place of H at H#1", "wavenumber_cm⁻¹": 710, "shift_cm⁻¹": -45.8, "ratio_of_H's_to_D's": 1.064}, {"change": "¹⁸O in place of ¹⁶O at O#3", "wavenumber_cm⁻¹": 726, "shift_cm⁻¹": -29.4}]}], "light_atoms_in_r²SCAN": [{"atom": "H#1", "neighbours_Å": {"O#3": 0.968}, "nearest_N_O_or_F_that_it_faces": "F#2, at 1.98 Å from it and 2.24 Å from O#3, with an angle of 92° at the H", "principal_axes": [{"axis": "-0.52 -0.39 0.76", "force_constant_eV/Å²": 46.0, "own_wavenumber_cm⁻¹": 3523, "quartiles_cm⁻¹": [3630, 3630, 3630]}, {"axis": "-0.38 0.90 0.21", "force_constant_eV/Å²": 3.92, "own_wavenumber_cm⁻¹": 1028, "quartiles_cm⁻¹": [1050, 1050, 1050]}, {"axis": "-0.77 -0.18 -0.61", "force_constant_eV/Å²": 2.38, "own_wavenumber_cm⁻¹": 801, "quartiles_cm⁻¹": [820, 820, 820]}], "harmonic_zero_point_energy_saved_by_D_meV": 95}, {"atom": "F#2", "neighbours_Å": {"Ga#4": 1.926, "H#1": 1.98, "Zn#5": 1.988, "Zn#6": 2.034, "O#3": 2.237, "O#7": 2.306, "O#8": 2.314}, "principal_axes": [{"axis": "-0.93 -0.37 -0.01", "force_constant_eV/Å²": 21.0, "own_wavenumber_cm⁻¹": 548, "quartiles_cm⁻¹": [480, 510, 570]}, {"axis": "-0.37 0.93 0.03", "force_constant_eV/Å²": 16.2, "own_wavenumber_cm⁻¹": 482, "quartiles_cm⁻¹": [420, 440, 520]}, {"axis": "0.01 -0.03 1.00", "force_constant_eV/Å²": 1.23, "own_wavenumber_cm⁻¹": 132, "quartiles_cm⁻¹": [60, 70, 100]}]}], "bonds_by_method_with_84_sites_and_one_k_point_Å": {"H#1–O#3": {"r²SCAN": 0.968, "HSE06": 0.964, "PBEsol": 0.986, "RPBE": 0.977}, "H#1···F#2": {"r²SCAN": 2.026, "HSE06": 2.024, "PBEsol": 2.018, "RPBE": 2.14}, "F#2–Ga#4": {"r²SCAN": 1.928, "HSE06": 1.929, "PBEsol": 1.935, "RPBE": 1.949}}, "host_crystal": {"primitive_cell_Å": ["6.6346 0.0248 0.0275", "-1.6479 2.8543 0.0000", "1.6985 0.9806 8.6074"], "supercell_matrices": {"168 sites": [[-2, -3, 1], [0, 3, -1], [-1, -3, -1]], "84 sites": [[1, 2, -1], [0, -2, -1], [-1, 2, 0]]}}, "run_times": ["r²SCAN relaxation, force constants and local modes, in VASP, in the small cell (86 atoms): 9,241 s on 16 vCPUs (AMD EPYC).", "r²SCAN relaxation, force constants and local modes, in VASP, in the main cell (170 atoms): 19,402 s on 32 vCPUs (Intel Xeon).", "r²SCAN relaxation and displacements, in VASP, in the small cell (86 atoms): 2,088 s on 16 vCPUs (AMD EPYC).", "HSE06 relaxation and displacements, in VASP, in the small cell (86 atoms): 5,498 s on 32 vCPUs (AMD EPYC).", "PBEsol relaxation and displacements, in VASP, in the small cell (86 atoms): 1,316 s on 16 vCPUs (AMD EPYC).", "RPBE relaxation and displacements, in VASP, in the small cell (86 atoms): 1,460 s on 16 vCPUs (Intel Xeon).", "r²SCAN single point at another spin, in VASP, in the small cell (86 atoms): 415 s on 16 vCPUs (AMD EPYC)."]}